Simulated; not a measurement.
{"formula": "Hf3ZrPt4", "space_group": "Pm", "property": "orbital make-up of the electronic states", "method": {"name": "r²SCAN, with Löwdin's projections of the states", "program": "our DFT code", "known_error": "In our tests on 61 crystals, our DFT code and VASP agreed within 0.05 eV on a centre and 1 point on a share nine times in ten, but another choice of orbitals often changes a share by 10 to 60% of itself, and typically moves a centre by 0.1 eV, or by 0.3 for an early metal's d and 0.7 for a metal's p."}, "notes": ["Our DFT code projects the states on free atoms' orbitals, made orthogonal by Löwdin's method, and our own script averages over energy, so counts and shares are approximate.", "A shell's centre is the mean energy of the middle 80% of its filled states, over all its element's atoms, and its marks are the means around their 10% and 90% points. Its count includes its share of the bonds, so a formally empty shell has one too.", "Energies are from the Fermi level, and states are counted down to −12 eV, or −17 for Hf 5d and Zr 4d. A shell may have gaps between its marks, so its centre is a mean and needn't be a level. Weight in a distant band can pull a mark far out, and the centre too.", "Densities of states are of both spins, and are converged to about 5%, except beside narrow peaks and in dips. Those at the Fermi level are averaged over about 0.1 eV, so beside a steep edge they take in its tail.", "The rest of the states lies in shells that aren't named, such as most elements' outer s, or in no orbital, as between the atoms. Most metals' empty p shells aren't projected on, so their neighbours' counts and shares take in part of that weight.", "These states are calculated without spin–orbit coupling, which would split Hf 5d and Pt 5d."], "structure": {"cell": {"a": 5.435, "b": 4.353, "c": 6.344, "beta": 90.69}, "sites": [["Hf", "1a", 0, 0, 0], ["Hf", "1a", 0.2133, 0, 0.4993], ["Hf", "1b", 0.4982, 0.5, 0.1467], ["Zr", "1b", 0.7112, 0.5, 0.6453], ["Pt", "1a", 0.5162, 0, 0.872], ["Pt", "1a", 0.6932, 0, 0.3636], ["Pt", "1b", 0.0198, 0.5, 0.2767], ["Pt", "1b", 0.1924, 0.5, 0.7782]], "relaxed_in": "r²SCAN", "starting_structure": "a guess, made by putting other elements into another crystal's structure, and relaxing or resizing it with learned potentials"}, "values": {"filled_shells": {"Hf 5d": {"electrons_per_atom": 2.9, "centre_eV": -2.97, "lower_mark_eV": -5.8, "upper_mark_eV": -0.4}, "Zr 4d": {"electrons_per_atom": 3.0, "centre_eV": -2.77, "lower_mark_eV": -5.7, "upper_mark_eV": -0.3}, "Pt 5d": {"electrons_per_atom": 8.8, "centre_eV": -4.19, "lower_mark_eV": -5.6, "upper_mark_eV": -2.7}}, "states_at_the_fermi_level_per_eV_per_atom": 0.6, "mean_states_per_eV_per_atom_in_ranges_from_the_fermi_level": {"−1.5 to 0 eV": 0.55, "−0.3 to 0 eV": 0.64, "0 to 0.3 eV": 0.52, "0 to 1.5 eV": 0.63}, "shares_at_the_fermi_level_percent": {"Hf 5d": 46, "Zr 4d": 18, "Pt 5d": 9, "the rest": 27}, "states_at_the_fermi_level_per_eV_per_atom_of_its_element": {"Hf 5d": 0.74, "Zr 4d": 0.85, "Pt 5d": 0.11}}, "ground_state": {"method": "r²SCAN", "program": "our DFT code", "energy_above_hull_meV_per_atom": 19, "magnetic_order": "none"}, "notes_on_the_results": {"notes": ["Within 1.5 eV of the Fermi level the density of states, per eV and atom and averaged over about 0.1 eV, is highest (1.20) at the upper end of that range. Within 1.5 eV of the Fermi level it is lowest (0.37) at +0.95 eV."]}, "run_times": {"this_property": ["Our DFT code, r²SCAN single point with density of states (8 atoms, 336 k-points, 1,980-point k-mesh for the density of states): 80 s on 16 vCPUs (AMD EPYC)."]}}